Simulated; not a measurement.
{"formula": "K4As2O7", "space_group": "C2/c", "property": "orbital make-up of the electronic states", "method": {"name": "r²SCAN, with Löwdin's projections of the states", "program": "our DFT code", "known_error": "In our tests on 61 crystals, our DFT code and VASP agreed within 0.05 eV on a centre and 1 point on a share nine times in ten, but another choice of orbitals often changes a share by 10 to 60% of itself, and typically moves a centre by 0.1 eV, or by 0.3 for an early metal's d and 0.7 for a metal's p."}, "notes": ["Our DFT code projects the states on free atoms' orbitals, made orthogonal by Löwdin's method, and our own script averages over energy, so counts and shares are approximate.", "A shell's centre is the mean energy of the middle 80% of its filled states, over all its element's atoms, and its marks are the means around their 10% and 90% points. Its count includes its share of the bonds, so a formally empty shell has one too.", "What a shell has below the lowest energy that is counted, as in the 2s bands of N, O and F, is left out, so its count can be short.", "Energies are from the valence-band top, and states are counted down to −12 eV, or −17 for K 3p and As 4s. A shell may have gaps between its marks, so its centre is a mean and needn't be a level. Weight in a distant band can pull a mark far out, and the centre too.", "The shares of the highest filled and the lowest empty state are means over any states that are degenerate with them. Those within 0.3 eV can differ, since a flatter band nearby can outweigh that state.", "The remaining notes are on the crystal's structure and ground state.", "The gap in r²SCAN is typically 20 to 30% too narrow, by our tests."], "caution": "Some of these results are doubtful; see the notes after them.", "values": {"filled_shells": {"K 3p": {"electrons_per_atom": 6.0, "centre_eV": -11.22, "lower_mark_eV": -11.4, "upper_mark_eV": -11.0}, "As 4s": {"electrons_per_atom": 0.5, "centre_eV": -7.55, "lower_mark_eV": -8.6, "upper_mark_eV": -6.1}, "As 4p": {"electrons_per_atom": 1.2, "centre_eV": -3.82, "lower_mark_eV": -5.9, "upper_mark_eV": -2.1}, "O 2p": {"electrons_per_atom": 5.1, "centre_eV": -1.58, "lower_mark_eV": -5.0, "upper_mark_eV": -0.2}}, "shares_within_0.3_eV_of_the_valence_band_top_percent": {"O 2p": 98, "the rest": 2}, "shares_within_0.3_eV_of_the_conduction_band_bottom_percent": {"O 2p": 15, "As 4s": 10, "the rest": 75}, "shares_of_the_highest_filled_state_percent": {"O 2p": 98, "the rest": 2}, "shares_of_the_lowest_empty_state_percent": {"O 2p": 12, "As 4s": 9, "the rest": 79}}, "structure": {"cell": {"a": 6.489, "b": 11.19, "c": 13.191, "beta": 95.2}, "sites": [["K", "8f", 0.1551, 0.1927, 0.3751], ["K", "8f", 0.2025, 0.4667, 0.8998], ["As", "8f", 0.1455, 0.1358, 0.8545], ["O", "4e", 0, 0.9407, 0.25], ["O", "8f", 0.0277, 0.161, 0.5612], ["O", "8f", 0.1826, 0.4689, 0.1056], ["O", "8f", 0.2505, 0.2581, 0.8089]], "relaxed_in": "r²SCAN", "starting_structure": "a guess, made by putting other elements into another crystal's structure, and relaxing or resizing it with learned potentials"}, "ground_state": {"method": "r²SCAN", "program": "our DFT code", "energy_above_hull_meV_per_atom": 0, "magnetic_order": "none"}, "notes_on_the_results": {"notes": ["The highest energy at which K 3p holds most of the states is −10.97 eV, and the next band begins 2.40 eV above that.", "The rest of the states lies in shells that aren't named, such as most elements' outer s, or in no orbital, as between the atoms. At the conduction-band bottom it is so large that the named shells are a poor description. Most metals' empty p shells aren't projected on, so their neighbours' counts and shares take in part of that weight.", "The remaining notes are on the crystal's structure and ground state.", "Learned potentials relaxed some other structures of this formula and put them higher, and DFT didn't calculate them, so one may still be lower."]}, "run_times": {"this_property": ["Our DFT code, r²SCAN single point with density of states (26 atoms, 75 k-points, 500-point k-mesh for the density of states): 2.1 min on 16 vCPUs (Intel Xeon)."]}}